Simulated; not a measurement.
{"material": "P6₃/mmc Ti(0001) on Fm-3m HfO₂(110)", "family": "metals on semiconductors and insulators", "design": {"substrate": "HfO2 Fm-3m", "film": "Ti", "fit": 1}, "method": "One abrupt interface between two stoichiometric slabs in vacuum, at 0 K, with the film strained to the substrate. Indices are on the axes of each space group's standard setting. Each crystal was relaxed beforehand in r²SCAN+rVV10 in VASP. The learned potential PET-MAD ranked its faces and endings, and with D3 chose the arrangement, and but for magnetic metals and some other magnets set the film's thinning and inner displacements and each slab's far face, which DFT holds as they are. r²SCAN+rVV10 in our DFT code (PAW, 480 eV, dipole correction) relaxed up to 6 Å on each side of the interface, and the same atoms of each slab alone, for up to three pairs of endings. The values are those of the pair with the highest work of separation less the cost of its two cuts, which is the potential's less what the bare slabs gain in DFT. Band edges are those of the unstrained bulk crystals in HSE06, plus any spin–orbit shift from r²SCAN in VASP, lined up by the atoms' potentials in each slab's middle, and followed to the interface along any field there.", "check_against_measurements": {"summary": "The barriers were compared with published measurements on 249 pairs, whatever face was measured and with a pair's two barriers related by its measured gap, and were 0.45 eV off for electrons and 0.53 for holes (root mean square), with the largest misses on wide gaps. Their differences between two substrates under one metal beat predicting none, though for electrons only narrowly without the gaps of over 5 eV, but those between two metals on one substrate didn't: they were 0.44 eV off against 0.38, though 70% of those measured at 0.2 eV or more had the right sign. The works were compared with those of 62 pairs, mostly from liquid drops on ceramics or glass and then raised by 28% (the median by which the solid metals' calculated surface energies exceed their liquids' measured surface tensions), and were 0.76 J/m² too high on average, most of all on nitrides, SiC and diamond, and their differences were worse than predicting none (1.04 against 0.54 J/m²). The dipole is unchecked. Where two metals' barriers were calculated to differ by 0.65 eV or more, the measured difference was typically a third of that, so a ranking of metals is the calculation's, and may not hold in real contacts. The 25 electron barriers that were calculated at 0.6 eV or less, with 1.5 eV or more for holes, were 0.5 eV too low on average. About a fifth of the library was added after this comparison: most of its magnets, ordered alloys and semimetals, every crystal of over 24 atoms, and those with Pr, Nd or a noble gas. Eleven electron barriers with those metals, seven of them Cr's, were then 0.77 eV off, or 0.43 without Cr on BN, which was 2.2 eV too low. Three more were stopped unfinished.", "properties": {"electron barrier": {"bar": "missed, with an error in a change of substrate of 0.63 eV, against a bar of 0.40 and 1.31 for predicting no change", "least_change_taken_as_resolved": "0.65 eV"}, "hole barrier": {"bar": "missed, with an error in a change of substrate of 0.80 eV, against a bar of 0.40 and 1.71 for predicting no change", "least_change_taken_as_resolved": "0.8 eV"}}, "failed": {"a barrier's change between two metals on one substrate": "an error of 0.44 eV, against a bar of 0.40 and 0.38 for predicting no change", "work of separation": "an error in a change of 1.04 J/m², against a bar of 0.45 and 0.54 for predicting no change"}}, "known_limit": "Against measurements of liquid metals on crystals with a gap, this method's works of separation did worse than predicting no change. They are those of ideal, clean faces, and can be many times the measured ones, above all on diamond, SiC and nitrides. Our DFT code often warns that a k-mesh, which is shifted off Γ, lacks the crystal's symmetry. For 107 bulk crystals with that warning, the HSE06 gaps were within 0.1 eV of VASP's. Its effect on the slabs is untested.", "warnings": ["Nothing tests how far the two crystals would react in time, or whether this interface could be grown. Other faces, endings or oxygen contents can give very different values."], "caution": "Some of these results are doubtful; see the notes after them.", "substrate": {"formula": "HfO2", "space_group": "Fm-3m", "lattice_lengths_A": [5.038, 5.038, 5.038], "face": "(110)", "cells_in_the_ending": 1, "outer_planes_before_relaxing": "HfO₂, HfO₂ at 1.8 Å", "on_the_relaxed_bare_face": "each element's outermost atom lies at a depth of 0.0 Å for O and 0.3 Å for Hf", "hse06_gap_eV": 5.43, "r2scan_rvv10_gap_without_spin_orbit_coupling_eV": 4.29, "spin_orbit_coupling_included": true, "bare_ionisation_energy_eV": 6.61, "bare_electron_affinity_eV": 1.18}, "film": {"formula": "Ti", "space_group": "P6_3/mmc", "lattice_lengths_A": [2.93, 2.93, 4.638], "face": "(0001)", "cells_in_the_ending": 1, "outer_planes_before_relaxing": "Ti, Ti at 2.3 Å", "note": "The lattice lengths are the unstrained crystal's, and the bare levels the strained film's.", "bare_work_function_eV": 4.78}, "fit": "10 cells of Ti(0001) on 4 of HfO₂(110), with [1-100] along [001], in 71.8 Å² and 182 atoms; the film is strained by −0.7% and −2.7% in the plane and +1.1% along its normal", "values": {"electron_barrier_eV": 0.78, "hole_barrier_eV": 4.65, "work_of_separation_J_per_m2": 2.67, "shortest_distance_across_A": 1.94, "interface_dipole_eV": 2.82}, "standard_errors": {}, "definitions": {"electron_barrier_eV": "The substrate's conduction edge less the Fermi level.", "hole_barrier_eV": "The Fermi level less the substrate's valence edge.", "work_of_separation_J_per_m2": "The energy to part the interface into two relaxed slabs, with the film still strained.", "shortest_distance_across_A": "The shortest distance between an atom of the substrate and one of the film.", "interface_dipole_eV": "How far joining raises the film's levels against the substrate's, from where a common vacuum level puts them."}, "search": ["the learned potential PET-MAD, with D3's dispersion, relaxed 32 placings, and has a work of separation of 3.23 J/m² for this one", "HfO₂ ends, before relaxing and in one cell of its face, in HfO₂, HfO₂ at 1.8 Å", "Ti ends, before relaxing and in one cell of its face, in Ti, Ti at 2.3 Å"], "other_endings": [], "bonding": "shortest distance across 1.94 Å (Ti–O, the film's atom first); contacts within 1.17 times their covalent radii and 0.7 Å of both atoms' shortest: Ti–O 15.3 per nm² at 1.94–2.49 Å, Ti–Hf 5.6 per nm² at 2.82–2.97 Å", "structure": {"cell_A": [[0.0, 5.038, 0.0], [-14.249, 0.0, 0.0], [0.0, 0.0, 43.2]], "symbols": "Hf O O Hf O O Hf O O Hf O O Hf O O Hf O O Hf O O Hf O O Hf O O Hf O O Hf O O Hf O O Hf O O Hf O O Hf O O Hf O O Hf O O Hf O O Hf O O Hf O O Hf O O Hf O O Hf O O Hf O O Hf O O Hf O O Hf O O Hf O O Hf O O Hf O O Hf O O Hf O O Hf O O Hf O O Hf O O Hf O O Hf O O Hf O O Hf O O Hf O O Hf O O Hf O O Hf O O Hf O O Ti Ti Ti Ti Ti Ti Ti Ti Ti Ti Ti Ti Ti Ti Ti Ti Ti Ti Ti Ti Ti Ti Ti Ti Ti Ti Ti Ti Ti Ti Ti Ti Ti Ti Ti Ti Ti Ti Ti Ti Ti Ti Ti Ti Ti Ti Ti Ti Ti Ti", "substrate_atoms": 132, "positions_from_the_learned_potential_A": [[-7.12, 5.03, 7.09], [-8.91, 1.21, 6.84], [-8.91, 3.82, 6.84], [-8.9, 2.52, 8.49], [-7.12, 3.76, 8.66], [-10.69, 1.26, 8.66], [-10.69, 0.0, 10.52], [-8.91, 1.26, 10.44], [-8.91, 3.78, 10.44], [-8.91, 2.52, 12.23], [-10.69, 3.78, 12.23], [-7.12, 1.26, 12.23], [-10.69, 0.0, 14.01], [-8.91, 1.26, 14.01], [-8.91, 3.78, 14.01], [-8.91, 2.52, 15.79], [-10.69, 3.78, 15.79], [-10.69, 1.26, 15.79], [-10.69, 0.0, 17.57], [-8.91, 1.26, 17.57], [-8.91, 3.78, 17.57], [-8.91, 2.52, 19.35], [-10.69, 3.78, 19.35], [-10.69, 1.26, 19.35], [-10.67, 0.03, 21.08], [-8.7, 1.38, 21.29], [-9.0, 3.85, 21.24], [-8.96, 2.63, 23.11], [-10.87, 3.69, 23.22], [-10.62, 1.21, 22.82], [-10.72, 0.11, 24.73], [-9.56, 1.78, 24.96], [-8.76, 4.21, 24.79], [-3.56, 5.03, 7.09], [-5.34, 1.21, 6.84], [-5.34, 3.82, 6.84], [-5.34, 2.52, 8.49], [-3.56, 3.76, 8.66], [-7.12, 1.26, 8.66], [-7.13, 0.0, 10.52], [-5.34, 1.26, 10.44], [-5.34, 3.78, 10.44], [-5.34, 2.52, 12.23], [-7.12, 3.78, 12.23], [-3.56, 1.26, 12.23], [-7.12, 0.0, 14.01], [-5.34, 1.26, 14.01], [-5.34, 3.78, 14.01], [-5.34, 2.52, 15.79], [-7.12, 3.78, 15.79], [-7.12, 1.26, 15.79], [-7.12, 0.0, 17.57], [-5.34, 1.26, 17.57], [-5.34, 3.78, 17.57], [-5.34, 2.52, 19.35], [-7.12, 3.78, 19.35], [-7.12, 1.26, 19.35], [-7.16, 5.02, 21.02], [-5.35, 1.24, 21.38], [-5.34, 3.76, 21.07], [-5.35, 2.76, 22.88], [-7.08, 4.06, 22.86], [-7.07, 1.71, 23.56], [-6.95, 0.06, 24.7], [-5.35, 1.03, 25.9], [-5.35, 3.78, 24.8], [-14.25, 5.03, 7.09], [-1.78, 1.21, 6.84], [-1.78, 3.82, 6.84], [-1.78, 2.52, 8.49], [-14.25, 3.76, 8.66], [-3.56, 1.26, 8.66], [-3.56, 0.0, 10.52], [-1.78, 1.26, 10.44], [-1.78, 3.78, 10.44], [-1.78, 2.52, 12.23], [-3.56, 3.78, 12.23], [-0.0, 1.26, 12.23], [-3.56, 0.0, 14.01], [-1.78, 1.26, 14.01], [-1.78, 3.78, 14.01], [-1.78, 2.52, 15.79], [-3.56, 3.78, 15.79], [-3.56, 1.26, 15.79], [-3.56, 0.0, 17.57], [-1.78, 1.26, 17.57], [-1.78, 3.78, 17.57], [-1.78, 2.52, 19.35], [-3.56, 3.78, 19.35], [-3.56, 1.26, 19.35], [-3.53, 5.02, 21.02], [-2.02, 1.42, 21.3], [-1.68, 3.89, 21.24], [-1.74, 2.64, 23.1], [-3.61, 4.06, 22.86], [-3.63, 1.71, 23.57], [-3.74, 0.06, 24.71], [-1.13, 1.79, 24.95], [-1.93, 4.22, 24.8], [-10.69, 5.03, 7.09], [-12.47, 1.21, 6.84], [-12.47, 3.82, 6.84], [-12.47, 2.52, 8.49], [-10.69, 3.76, 8.66], [-14.25, 1.26, 8.66], [-0.0, 0.0, 10.52], [-12.47, 1.26, 10.44], [-12.47, 3.78, 10.44], [-12.47, 2.52, 12.23], [0.0, 3.78, 12.23], [-10.69, 1.26, 12.23], [0.0, 0.0, 14.01], [-12.47, 1.26, 14.01], [-12.47, 3.78, 14.01], [-12.47, 2.52, 15.79], [0.0, 3.78, 15.79], [0.0, 1.26, 15.79], [0.0, 0.0, 17.57], [-12.47, 1.26, 17.57], [-12.47, 3.78, 17.57], [-12.47, 2.52, 19.35], [0.0, 3.78, 19.35], [0.0, 1.26, 19.35], [-14.23, 0.02, 21.08], [-12.46, 1.32, 21.11], [-12.47, 3.86, 21.17], [-12.47, 2.42, 22.82], [-14.07, 3.7, 23.21], [-0.07, 1.21, 22.81], [-14.23, 0.11, 24.72], [-12.47, 1.44, 24.69], [-12.46, 4.11, 25.84], [-5.35, 4.35, 36.36], [-3.92, 0.19, 34.17], [-5.34, 4.34, 31.79], [-3.94, 0.06, 29.4], [-5.34, 4.25, 27.09], [-8.2, 4.35, 36.36], [-6.77, 0.19, 34.17], [-8.19, 4.34, 31.79], [-6.75, 0.05, 29.4], [-8.5, 4.3, 26.96], [-6.77, 1.83, 36.36], [-5.34, 2.71, 34.17], [-6.77, 1.82, 31.79], [-5.34, 2.62, 29.42], [-6.79, 1.7, 27.26], [-11.05, 4.35, 36.36], [-9.62, 0.19, 34.17], [-11.04, 4.34, 31.79], [-9.49, 0.29, 29.51], [-11.11, 4.64, 27.47], [-9.62, 1.83, 36.36], [-8.19, 2.71, 34.17], [-9.62, 1.82, 31.79], [-8.27, 2.77, 29.42], [-9.6, 1.79, 26.86], [-13.9, 4.35, 36.36], [-12.47, 0.19, 34.17], [-13.89, 4.34, 31.79], [-12.47, 0.25, 29.61], [-13.83, 4.64, 27.47], [-12.47, 1.83, 36.36], [-11.04, 2.71, 34.17], [-12.47, 1.82, 31.79], [-11.06, 2.64, 29.3], [-12.47, 2.17, 26.6], [-2.5, 4.35, 36.36], [-1.07, 0.19, 34.17], [-2.49, 4.34, 31.79], [-1.19, 0.29, 29.51], [-2.19, 4.31, 26.97], [-1.07, 1.83, 36.36], [-13.89, 2.71, 34.17], [-1.07, 1.82, 31.79], [-13.88, 2.65, 29.3], [-1.08, 1.81, 26.85], [-3.92, 1.83, 36.36], [-2.49, 2.71, 34.17], [-3.92, 1.82, 31.79], [-2.42, 2.77, 29.41], [-3.9, 1.69, 27.26]], "relaxed_positions_A": [[-7.12, 5.03, 7.09], [-8.91, 1.21, 6.84], [-8.91, 3.82, 6.84], [-8.9, 2.52, 8.49], [-7.12, 3.76, 8.66], [-10.69, 1.26, 8.66], [-10.69, 0.0, 10.52], [-8.91, 1.26, 10.44], [-8.91, 3.78, 10.44], [-8.91, 2.52, 12.23], [-10.69, 3.78, 12.23], [-7.12, 1.26, 12.23], [-10.69, 0.0, 14.01], [-8.91, 1.26, 14.01], [-8.91, 3.78, 14.01], [-8.91, 2.52, 15.79], [-10.69, 3.78, 15.79], [-10.69, 1.26, 15.79], [-10.69, 0.0, 17.57], [-8.91, 1.26, 17.57], [-8.91, 3.78, 17.57], [-8.91, 2.52, 19.35], [-10.69, 3.78, 19.35], [-10.69, 1.26, 19.35], [-10.58, 0.04, 21.18], [-8.8, 1.14, 21.07], [-8.97, 3.66, 21.27], [-8.95, 2.79, 23.32], [-10.91, 3.89, 23.14], [-10.54, 1.37, 22.82], [-10.76, 0.24, 24.79], [-9.63, 1.91, 25.05], [-8.82, 4.34, 24.71], [-3.56, 5.03, 7.09], [-5.34, 1.21, 6.84], [-5.34, 3.82, 6.84], [-5.34, 2.52, 8.49], [-3.56, 3.76, 8.66], [-7.12, 1.26, 8.66], [-7.13, 0.0, 10.52], [-5.34, 1.26, 10.44], [-5.34, 3.78, 10.44], [-5.34, 2.52, 12.23], [-7.12, 3.78, 12.23], [-3.56, 1.26, 12.23], [-7.12, 0.0, 14.01], [-5.34, 1.26, 14.01], [-5.34, 3.78, 14.01], [-5.34, 2.52, 15.79], [-7.12, 3.78, 15.79], [-7.12, 1.26, 15.79], [-7.12, 0.0, 17.57], [-5.34, 1.26, 17.57], [-5.34, 3.78, 17.57], [-5.34, 2.52, 19.35], [-7.12, 3.78, 19.35], [-7.12, 1.26, 19.35], [-7.15, 4.99, 21.06], [-5.37, 1.21, 21.35], [-5.37, 3.71, 21.04], [-5.36, 2.77, 22.9], [-7.05, 4.12, 22.89], [-7.14, 1.72, 23.52], [-6.92, 0.11, 24.79], [-5.39, 1.09, 25.91], [-5.31, 3.85, 24.78], [-14.25, 5.03, 7.09], [-1.78, 1.21, 6.84], [-1.78, 3.82, 6.84], [-1.78, 2.52, 8.49], [-14.25, 3.76, 8.66], [-3.56, 1.26, 8.66], [-3.56, 0.0, 10.52], [-1.78, 1.26, 10.44], [-1.78, 3.78, 10.44], [-1.78, 2.52, 12.23], [-3.56, 3.78, 12.23], [0.0, 1.26, 12.23], [-3.56, 0.0, 14.01], [-1.78, 1.26, 14.01], [-1.78, 3.78, 14.01], [-1.78, 2.52, 15.79], [-3.56, 3.78, 15.79], [-3.56, 1.26, 15.79], [-3.56, 0.0, 17.57], [-1.78, 1.26, 17.57], [-1.78, 3.78, 17.57], [-1.78, 2.52, 19.35], [-3.56, 3.78, 19.35], [-3.56, 1.26, 19.35], [-3.52, 5.04, 21.08], [-2.11, 1.49, 21.26], [-1.68, 3.93, 21.21], [-1.78, 2.67, 23.1], [-3.71, 4.04, 22.82], [-3.65, 1.67, 23.57], [-3.64, 0.03, 24.8], [-1.15, 1.92, 24.91], [-1.82, 4.39, 24.26], [-10.69, 5.03, 7.09], [-12.47, 1.21, 6.84], [-12.47, 3.82, 6.84], [-12.47, 2.52, 8.49], [-10.69, 3.76, 8.66], [-14.25, 1.26, 8.66], [-0.0, 0.0, 10.52], [-12.47, 1.26, 10.44], [-12.47, 3.78, 10.44], [-12.47, 2.52, 12.23], [0.0, 3.78, 12.23], [-10.69, 1.26, 12.23], [0.0, 0.0, 14.01], [-12.47, 1.26, 14.01], [-12.47, 3.78, 14.01], [-12.47, 2.52, 15.79], [0.0, 3.78, 15.79], [0.0, 1.26, 15.79], [0.0, 0.0, 17.57], [-12.47, 1.26, 17.57], [-12.47, 3.78, 17.57], [-12.47, 2.52, 19.35], [0.0, 3.78, 19.35], [0.0, 1.26, 19.35], [-14.14, -0.06, 21.2], [-12.4, 1.22, 21.13], [-12.45, 3.75, 21.07], [-12.42, 2.45, 22.79], [-13.9, 3.88, 23.1], [-0.08, 1.37, 22.72], [-14.25, 0.22, 24.72], [-12.49, 1.54, 24.65], [-12.5, 4.22, 25.84], [-5.41, 4.46, 36.45], [-3.98, 0.3, 34.26], [-5.4, 4.45, 31.87], [-4.05, 0.24, 29.55], [-5.38, 4.34, 27.22], [-8.26, 4.46, 36.45], [-6.83, 0.3, 34.26], [-8.25, 4.45, 31.87], [-6.84, 0.17, 29.45], [-8.5, 4.4, 27.08], [-6.84, 1.94, 36.45], [-5.41, 2.82, 34.26], [-6.83, 1.93, 31.87], [-5.38, 2.79, 29.53], [-6.83, 1.82, 27.34], [-11.11, 4.46, 36.45], [-9.68, 0.3, 34.26], [-11.1, 4.45, 31.87], [-9.55, 0.39, 29.58], [-11.17, 4.7, 27.53], [-9.69, 1.94, 36.45], [-8.26, 2.82, 34.26], [-9.68, 1.93, 31.87], [-8.34, 2.89, 29.48], [-9.61, 1.85, 27.0], [-13.96, 4.46, 36.45], [-12.53, 0.3, 34.26], [-13.95, 4.45, 31.87], [-12.54, 0.38, 29.64], [-13.91, 4.76, 27.48], [-12.54, 1.94, 36.45], [-11.11, 2.82, 34.26], [-12.53, 1.93, 31.87], [-11.12, 2.73, 29.4], [-12.54, 2.3, 26.6], [-2.56, 4.46, 36.45], [-1.13, 0.3, 34.26], [-2.56, 4.45, 31.87], [-1.15, 0.35, 29.65], [-2.44, 4.52, 27.46], [-1.14, 1.94, 36.45], [-13.96, 2.82, 34.26], [-1.13, 1.93, 31.87], [-13.93, 2.8, 29.35], [-1.19, 1.95, 26.85], [-3.99, 1.94, 36.45], [-2.56, 2.82, 34.26], [-3.98, 1.93, 31.87], [-2.52, 2.75, 29.48], [-3.99, 1.81, 27.29]], "largest_force_eV_per_A": 0.078}, "notes_on_the_results": {"warnings": ["The joined cell has rearranged, moving an atom of O in HfO₂ by 1.2 Å, and another search could end elsewhere."]}, "run_times": ["structure search with the learned potential PET-MAD and D3 (182 atoms): 655 s on 16 vCPUs (AMD EPYC).", "r²SCAN+rVV10 potentials and edges of a bulk crystal in our DFT code (3 atoms): 7 s on 16 vCPUs (Intel Xeon).", "HSE06 band edges of a bulk crystal in our DFT code (3 atoms): 8 s on 16 vCPUs (Intel Xeon).", "r²SCAN+rVV10 relaxation of a slab in our DFT code, 4 runs (50 to 182 atoms): 45 to 3,842 s each on 16 vCPUs (AMD EPYC, Intel Xeon).", "r²SCAN+rVV10 single point of a slab in our DFT code, 3 runs (50 to 182 atoms): 38 to 888 s each on 16 vCPUs (AMD EPYC, Intel Xeon)."]}